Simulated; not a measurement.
{"formula": "Hg3ZrO2F6", "space_group": "P-3m1", "property": "Bader charges", "method": {"name": "r²SCAN+rVV10, with Bader's analysis of the density", "program": "our DFT code", "known_error": "In our tests on over 100 crystals, our DFT code's and VASP's mean charges of an element differed by 0.01 e in the median, and by about 0.3 e at most, in perchlorates, where our DFT code's match a calculation with all the electrons."}, "notes": ["A Bader charge is not an oxidation state: in a salt it's usually smaller, and in an alloy it also counts how the atoms share the space.", "Our own script averages the atoms' charges, and gives any maximum of the density on a bond between two like atoms of a non-metal or metalloid to those atoms.", "The values leave out spin–orbit coupling.", "The remaining notes are on the crystal's structure and ground state.", "The gap of a halide in r²SCAN+rVV10 is typically 25 to 35% too narrow, by our tests."], "values": {"mean_charges_e": {"Hg": 1.17, "Zr": 2.88, "O": -0.91, "F": -0.76}, "mean_basin_volumes_Å3": {"Hg": 21.4, "Zr": 9.8, "O": 15.0, "F": 16.4}}, "structure": {"cell": {"a": 6.84, "c": 5.285}, "sites": [["Hg", "3e", 0.5, 0, 0], ["Zr", "1b", 0, 0, 0.5], ["O", "2d", "1/3", "2/3", 0.1095], ["F", "6i", 0.139, 0.861, 0.7193]], "relaxed_in": "r²SCAN+rVV10", "starting_structure": "a guess, made by putting other elements into another crystal's structure, and relaxing or resizing it with learned potentials"}, "ground_state": {"method": "r²SCAN+rVV10", "program": "our DFT code", "energy_above_hull_meV_per_atom": 1, "magnetic_order": "none"}, "notes_on_the_results": {"notes": ["The basins leave out 6% of the cell, where the density is under 0.001 electrons per bohr³.", "The remaining notes are on the crystal's structure and ground state.", "The crystal's relaxation began in space group C2/m with 12 atoms in the primitive cell, and ended within 0.03 Å of the higher symmetry of space group P-3m1."]}, "run_times": {"this_property": ["Our DFT code, r²SCAN+rVV10 single point with Bader charges (12 atoms, 192 k-points): 18 s on 16 vCPUs (Intel Xeon)."]}}